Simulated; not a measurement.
{"formula": "La3As2", "space_group": "R-3m", "property": "altermagnetism and spin splitting", "method": {"name": "r²SCAN+rVV10", "program": "dft", "known_error": "Its classing of a given order agreed with a second analysis for all 137 antiferromagnets in our tests, so it is as sure as the calculated order and structure."}, "notes": ["These values belong to the calculated collinear order, which may well not be the real one, and another order would have others.", "In the calculated order, spins are parallel out to 7.35 Å, and opposed in all of the La2–La2 pairs at 7.42 Å and in none at 7.46 Å. An element's sites are numbered as they come in the structure. The real crystal's pattern can be another.", "The remaining notes are on the crystal's structure and ground state.", "r²SCAN+rVV10 can give a metal moments that are too large, or that the real one lacks, and can choose the wrong order."], "structure": {"cell": {"a": 4.309, "c": 30.78}, "sites": [["La", "3a", 0, 0, 0], ["La", "6c", 0, 0, 0.2198], ["As", "6c", 0, 0, 0.3924]], "relaxed_in": "r²SCAN+rVV10", "starting_structure": "a guess, made by putting other elements into a known structure and scaling its cell"}, "values": {"is_altermagnet": false, "largest_spin_moment_within_a_sphere_μB": 0.29}, "ground_state": {"method": "r²SCAN+rVV10", "program": "dft", "energy_above_hull_meV_per_atom": 59, "magnetic_order": "antiferromagnetic"}, "notes_on_the_results": {"notes": ["It isn't an altermagnet, since a translation takes one spin's atoms to the other's, which makes the two spins' bands the same at every k-point. None of the orders that were searched is one."]}}